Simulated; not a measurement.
{"property": "capture of carriers at a defect's level", "host": "β-Ga₂O₃", "formula": "Ga2O3", "space_group": "C2/m", "defect": "Ge on a site of Ga next to an interstitial H", "symbol": "Ge_Ga–H_i", "level": "(+1/0)", "method": "Every value is calculated by DFT, and not measured, in a plane-wave PAW program. The cell has 170 sites, on r²SCAN's lattice. Each charge's start came from a search of many sites, shapes and spins in r²SCAN and HSE06, on an earlier build. HSE06 relaxed those starts. To find two states that a downhill path joins, one charge's structure is then given the other charge and relaxed. There is no spin–orbit coupling, dispersion term, vibrational entropy or narrowing of the gap by vibrations.", "no_result_in_HSE06": "Ge_Ga–H_i(+1) has a carrier that is spread over the cell. When the lowest Ge_Ga–H_i(0) was given a hole, a carrier stayed spread over the cell as it relaxed. No two localised states with their level in the gap were obtained. So it has no curves, which doesn't show that the real defect lacks this level.", "run_times": ["HSE06 relaxation and search for lower electronic states in the DFT code, 3 runs (171 atoms): 22 to 42 s each on one H100."]}